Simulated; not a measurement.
{"material": "F-43m ZnSe(110) on Pmc2₁ AlGaN₂(100) [wurtzite (11-20)]", "family": "junctions of semiconductors and insulators", "design": {"substrate": "AlGaN2", "film": "ZnSe", "fit": 1}, "method": "One abrupt interface between two stoichiometric slabs in vacuum, at 0 K, with the film strained to the substrate. Indices are on the axes of each space group's standard setting. Each crystal was relaxed beforehand in r²SCAN+rVV10 in VASP. The learned potential PET-MAD ranked its faces and endings, and with D3 chose the arrangement, and but for magnetic metals and some other magnets set the film's thinning and inner displacements and each slab's far face, which DFT holds as they are. r²SCAN+rVV10 in our DFT code (PAW, 480 eV, dipole correction) relaxed up to 6 Å on each side of the interface, and the same atoms of each slab alone, for up to three pairs of endings. The values are those of the pair with the highest work of separation less the cost of its two cuts, which is the potential's less what the bare slabs gain in DFT. Band edges are those of the unstrained bulk crystals in HSE06, plus any spin–orbit shift from r²SCAN in VASP, lined up by the atoms' potentials in each slab's middle, and followed to the interface along any field there.", "check_against_measurements": {"summary": "The valence offsets were compared with published measurements on 103 pairs, whatever face was measured, and the conduction offsets on 40, many of them derived from measured gaps. They were 0.91 and 0.93 eV off (root mean square). Half of the valence offsets were within 0.38 eV, but 19 missed by over 1 eV, and the worst by 3.9 eV. Sorted afterwards, those with a face that is said to be made neutral by a partly filled plane, or with a warning of a field, did no better than predicting no change, and those with a gap of over 6 eV were about 1.2 eV off. The work and the dipole are unchecked. About a fifth of the library was added after this comparison: most of its magnets, ordered alloys and semimetals, every crystal of over 24 atoms, and those with Pr, Nd or a noble gas.", "properties": {"valence offset": {"bar": "missed, with a mean error in a change of 0.92 eV, against a bar of 0.35 and 1.76 for predicting no change", "least_change_taken_as_resolved": "0.95 eV"}, "conduction offset": {"bar": "missed, with a mean error in a change of 0.70 eV, against a bar of 0.35 and 1.42 for predicting no change", "least_change_taken_as_resolved": "0.95 eV"}}}, "known_limit": "Our DFT code often warns that a k-mesh, which is shifted off Γ, lacks the crystal's symmetry. For 107 bulk crystals with that warning, the HSE06 gaps were within 0.1 eV of VASP's. Its effect on the slabs is untested.", "warnings": ["Under this face, AlGaN₂'s ordered cell has planes with unlike shares of Ga and Al, where a random alloy's are alike. So its bare levels and the values belong to this ordering and ending, and needn't be the alloy's.", "AlGaN₂ is a small ordered cell, which stands for a crystal whose mixed atoms are usually disordered. Its gap and band edges may differ from a random one's by a few tenths of an eV.", "Nothing tests how far the two crystals would react in time, or whether this interface could be grown. Other faces, endings or oxygen contents can give very different values."], "substrate": {"formula": "AlGaN2", "space_group": "Pmc2_1", "lattice_lengths_A": [3.141, 5.435, 5.088], "face": "(100)", "cells_in_the_ending": 1, "outer_planes_before_relaxing": "Al₂N₂, Ga₂N₂ at 1.6 Å", "on_the_relaxed_bare_face": "each element's outermost atom lies at a depth of 0.0 Å for N, 0.2 Å for Al and 1.5 Å for Ga", "hse06_gap_eV": 4.39, "r2scan_rvv10_gap_without_spin_orbit_coupling_eV": 3.55, "spin_orbit_coupling_included": true, "bare_ionisation_energy_eV": 6.69, "bare_electron_affinity_eV": 2.3}, "film": {"formula": "ZnSe", "space_group": "F-43m", "lattice_lengths_A": [5.645, 5.645, 5.645], "face": "(110)", "cells_in_the_ending": 1, "outer_planes_before_relaxing": "ZnSe, ZnSe at 2.0 Å", "on_the_relaxed_bare_face": "each element's outermost atom lies at a depth of 0.0 Å for Se and 0.7 Å for Zn", "note": "The lattice lengths are the unstrained crystal's, and the bare levels the strained film's.", "hse06_gap_eV": 2.34, "r2scan_rvv10_gap_without_spin_orbit_coupling_eV": 1.87, "spin_orbit_coupling_included": true, "bare_ionisation_energy_eV": 6.15, "bare_electron_affinity_eV": 3.81}, "fit": "4 cells of ZnSe(110) on 3 of AlGaN₂(100), with [001] along [010], in 83.0 Å² and 224 atoms; the film is strained by −3.7% and −4.4% in the plane and +3.2% along its normal", "values": {"valence_offset_eV": 0.68, "conduction_offset_eV": -1.37, "work_of_separation_J_per_m2": 0.78, "shortest_distance_across_A": 2.02, "interface_dipole_eV": 0.13, "alignment": "straddling (type I), with the lower conduction edge in ZnSe and the higher valence edge in ZnSe"}, "standard_errors": {}, "definitions": {"valence_offset_eV": "The film's valence edge less the substrate's.", "conduction_offset_eV": "The film's conduction edge less the substrate's.", "work_of_separation_J_per_m2": "The energy to part the interface into two relaxed slabs, with the film still strained.", "shortest_distance_across_A": "The shortest distance between an atom of the substrate and one of the film.", "interface_dipole_eV": "How far joining raises the film's levels against the substrate's, from where a common vacuum level puts them."}, "search": ["the learned potential PET-MAD, with D3's dispersion, relaxed 32 placings of 2 pairs of endings, and has a work of separation of 0.83 J/m² for this one", "AlGaN₂ ends, before relaxing and in one cell of its face, in Al₂N₂, Ga₂N₂ at 1.6 Å", "ZnSe ends, before relaxing and in one cell of its face, in ZnSe, ZnSe at 2.0 Å", "AlGaN₂'s indices are on its ordered cell's axes, and its (100) is the (11-20) face of its parent wurtzite"], "other_endings": ["in the same DFT with AlGaN₂ ending in Ga₂N₂, Al₂N₂ at 1.6 Å, which ranks 0.11 J/m² behind: valence offset +1.03 eV, conduction offset −1.02 eV, dipole +0.20 eV and work of separation 0.67 J/m², with a bare ionisation energy of 6.97 eV for AlGaN₂ and Zn–N nearest across (its joined cell's furthest atom, of Zn, moved 0.88 Å)"], "bonding": "shortest distance across 2.02 Å (Zn–N, the film's atom first); contacts within 1.17 times their covalent radii and 0.7 Å of both atoms' shortest: Zn–N 3.6 per nm² at 2.02–2.06 Å, Se–Al 4.8 per nm² at 2.54–2.75 Å, Zn–Al 1.2 per nm² at 2.62 Å", "structure": {"cell_A": [[0.0, 5.435, 0.0], [-15.263, 0.0, 0.0], [0.0, 0.0, 51.2]], "symbols": "Ga Ga N N Al Al N N Ga Ga N N Al Al N N Ga Ga N N Al Al N N Ga Ga N N Al Al N N Ga Ga N N Al Al N N Ga Ga N N Al Al N N Ga Ga N N Al Al N N Ga Ga N N Al Al N N Ga Ga N N Al Al N N Ga Ga N N Al Al N N Ga Ga N N Al Al N N Ga Ga N N Al Al N N Ga Ga N N Al Al N N Ga Ga N N Al Al N N Ga Ga N N Al Al N N Ga Ga N N Al Al N N Ga Ga N N Al Al N N Ga Ga N N Al Al N N Zn Se Zn Se Zn Se Zn Se Zn Se Zn Se Zn Se Zn Se Zn Se Zn Se Zn Se Zn Se Zn Se Zn Se Zn Se Zn Se Zn Se Zn Se Zn Se Zn Se Zn Se Zn Se Zn Se Zn Se Zn Se Zn Se Zn Se Zn Se Zn Se Zn Se Zn Se Zn Se Zn Se Zn Se Zn Se Zn Se Zn Se Zn Se Zn Se Zn Se", "substrate_atoms": 144, "positions_from_the_learned_potential_A": [[-5.21, 4.7, 6.83], [-7.75, 0.74, 6.83], [-7.02, 4.48, 6.65], [-9.56, 0.95, 6.65], [-7.63, 3.6, 8.16], [-5.08, 1.84, 8.16], [-9.52, 3.59, 8.18], [-6.97, 1.85, 8.18], [-5.09, 4.53, 9.78], [-7.63, 0.91, 9.78], [-7.05, 4.48, 9.76], [-9.6, 0.95, 9.76], [-7.63, 3.62, 11.34], [-5.09, 1.82, 11.34], [-9.53, 3.58, 11.33], [-6.98, 1.85, 11.33], [-5.09, 4.52, 12.9], [-7.63, 0.92, 12.9], [-7.05, 4.49, 12.9], [-9.6, 0.94, 12.9], [-7.63, 3.62, 14.47], [-5.09, 1.82, 14.47], [-9.52, 3.58, 14.47], [-6.98, 1.85, 14.47], [-5.09, 4.52, 16.04], [-7.63, 0.92, 16.04], [-7.05, 4.49, 16.04], [-9.6, 0.94, 16.04], [-7.63, 3.62, 17.62], [-5.09, 1.82, 17.62], [-9.52, 3.58, 17.62], [-6.98, 1.85, 17.62], [-5.08, 4.52, 19.19], [-7.63, 0.92, 19.18], [-7.04, 4.5, 19.18], [-9.59, 0.93, 19.17], [-7.63, 3.63, 20.73], [-5.09, 1.82, 20.74], [-9.52, 3.56, 20.75], [-6.98, 1.86, 20.74], [-5.13, 4.53, 22.34], [-7.61, 0.97, 22.37], [-7.06, 4.55, 22.3], [-9.56, 0.88, 22.29], [-7.68, 3.57, 23.75], [-5.1, 1.86, 23.78], [-9.5, 3.45, 23.85], [-6.87, 1.98, 23.8], [-0.12, 4.7, 6.83], [-2.66, 0.74, 6.83], [-1.93, 4.48, 6.65], [-4.47, 0.95, 6.65], [-2.54, 3.6, 8.16], [-15.26, 1.84, 8.16], [-4.43, 3.59, 8.18], [-1.88, 1.85, 8.18], [-0.0, 4.53, 9.78], [-2.55, 0.91, 9.78], [-1.97, 4.48, 9.76], [-4.51, 0.95, 9.76], [-2.55, 3.62, 11.34], [-0.0, 1.82, 11.34], [-4.44, 3.58, 11.33], [-1.89, 1.85, 11.33], [-0.0, 4.52, 12.9], [-2.55, 0.92, 12.9], [-1.96, 4.49, 12.9], [-4.51, 0.94, 12.9], [-2.54, 3.62, 14.47], [-0.0, 1.82, 14.47], [-4.43, 3.58, 14.47], [-1.89, 1.85, 14.47], [-0.0, 4.52, 16.04], [-2.55, 0.92, 16.04], [-1.96, 4.49, 16.04], [-4.51, 0.94, 16.04], [-2.54, 3.62, 17.62], [-0.0, 1.82, 17.62], [-4.43, 3.58, 17.62], [-1.89, 1.85, 17.62], [-15.26, 4.52, 19.2], [-2.54, 0.92, 19.18], [-1.95, 4.5, 19.18], [-4.5, 0.94, 19.18], [-2.53, 3.63, 20.72], [-0.0, 1.81, 20.76], [-4.43, 3.59, 20.79], [-1.89, 1.87, 20.73], [-15.25, 4.52, 22.43], [-2.53, 0.95, 22.33], [-1.96, 4.55, 22.32], [-4.48, 0.92, 22.31], [-2.7, 3.51, 23.62], [-0.08, 1.9, 23.83], [-4.49, 3.59, 23.97], [-1.88, 1.97, 23.79], [-10.3, 4.7, 6.83], [-12.84, 0.74, 6.83], [-12.1, 4.48, 6.65], [-14.65, 0.95, 6.65], [-12.72, 3.6, 8.16], [-10.17, 1.84, 8.16], [-14.61, 3.59, 8.18], [-12.06, 1.85, 8.18], [-10.18, 4.53, 9.78], [-12.72, 0.91, 9.78], [-12.14, 4.48, 9.76], [-14.68, 0.95, 9.76], [-12.72, 3.62, 11.34], [-10.18, 1.82, 11.34], [-14.61, 3.58, 11.33], [-12.07, 1.85, 11.33], [-10.18, 4.52, 12.9], [-12.72, 0.92, 12.9], [-12.14, 4.49, 12.9], [-14.68, 0.94, 12.9], [-12.72, 3.62, 14.47], [-10.18, 1.82, 14.47], [-14.61, 3.58, 14.47], [-12.06, 1.85, 14.47], [-10.18, 4.52, 16.04], [-12.72, 0.92, 16.04], [-12.14, 4.49, 16.04], [-14.68, 0.94, 16.04], [-12.72, 3.62, 17.62], [-10.18, 1.82, 17.62], [-14.61, 3.58, 17.62], [-12.06, 1.85, 17.62], [-10.18, 4.51, 19.18], [-12.72, 0.92, 19.17], [-12.14, 4.5, 19.17], [-14.68, 0.94, 19.19], [-12.72, 3.63, 20.72], [-10.18, 1.79, 20.72], [-14.62, 3.59, 20.81], [-12.07, 1.86, 20.72], [-10.17, 4.49, 22.33], [-12.74, 0.96, 22.32], [-12.12, 4.56, 22.26], [-14.69, 0.93, 22.36], [-12.68, 3.59, 23.71], [-10.29, 1.84, 23.66], [-14.51, 3.54, 23.99], [-12.04, 1.95, 23.75], [-7.85, 1.83, 43.86], [-9.76, 3.0, 44.55], [-5.94, 4.11, 42.39], [-7.85, 0.13, 42.23], [-7.84, 1.44, 40.19], [-5.94, 2.88, 40.25], [-5.94, 4.14, 38.17], [-7.84, 0.14, 38.17], [-7.84, 1.42, 36.1], [-5.94, 2.86, 36.11], [-5.94, 4.14, 34.04], [-7.84, 0.14, 34.04], [-7.84, 1.42, 31.98], [-5.94, 2.86, 31.98], [-5.98, 4.13, 29.92], [-7.88, 0.1, 29.91], [-7.73, 1.24, 27.74], [-6.0, 2.96, 27.79], [-5.5, 4.17, 25.66], [-7.75, 5.27, 25.72], [-11.67, 1.83, 43.86], [-13.57, 3.0, 44.55], [-9.75, 4.11, 42.39], [-11.66, 0.13, 42.23], [-11.66, 1.44, 40.19], [-9.75, 2.88, 40.25], [-9.75, 4.14, 38.17], [-11.66, 0.14, 38.17], [-11.66, 1.42, 36.1], [-9.75, 2.86, 36.11], [-9.75, 4.14, 34.04], [-11.66, 0.14, 34.04], [-11.66, 1.42, 31.98], [-9.75, 2.86, 31.98], [-9.75, 3.99, 29.8], [-11.61, 0.1, 29.91], [-11.74, 1.17, 27.7], [-9.75, 2.55, 27.78], [-9.74, 3.92, 25.8], [-11.75, 5.15, 25.73], [-0.22, 1.83, 43.86], [-2.13, 3.0, 44.55], [-13.57, 4.11, 42.39], [-0.22, 0.13, 42.23], [-0.21, 1.44, 40.19], [-13.57, 2.88, 40.25], [-13.57, 4.14, 38.17], [-0.21, 0.14, 38.17], [-0.21, 1.42, 36.1], [-13.57, 2.86, 36.11], [-13.57, 4.14, 34.04], [-0.21, 0.14, 34.04], [-0.21, 1.42, 31.98], [-13.57, 2.86, 31.98], [-13.51, 4.15, 29.95], [-0.19, 0.15, 29.97], [-0.21, 1.65, 28.11], [-13.49, 2.87, 27.89], [-14.04, 4.08, 25.88], [-0.11, 0.56, 25.98], [-4.04, 1.83, 43.86], [-5.94, 3.0, 44.55], [-2.12, 4.11, 42.39], [-4.03, 0.13, 42.23], [-4.03, 1.44, 40.19], [-2.12, 2.88, 40.25], [-2.12, 4.14, 38.17], [-4.03, 0.14, 38.17], [-4.03, 1.42, 36.1], [-2.12, 2.86, 36.11], [-2.12, 4.14, 34.04], [-4.03, 0.14, 34.04], [-4.03, 1.42, 31.98], [-2.12, 2.86, 31.98], [-2.14, 4.23, 30.03], [-4.07, 0.18, 29.94], [-4.09, 1.64, 28.05], [-2.14, 3.08, 27.92], [-2.13, 4.89, 26.36], [-4.08, 0.64, 25.87]], "relaxed_positions_A": [[-5.21, 4.7, 6.83], [-7.75, 0.74, 6.83], [-7.02, 4.48, 6.65], [-9.56, 0.95, 6.65], [-7.63, 3.6, 8.16], [-5.08, 1.84, 8.16], [-9.52, 3.59, 8.18], [-6.97, 1.85, 8.18], [-5.09, 4.53, 9.78], [-7.63, 0.91, 9.78], [-7.05, 4.48, 9.76], [-9.6, 0.95, 9.76], [-7.63, 3.62, 11.34], [-5.09, 1.82, 11.34], [-9.53, 3.58, 11.33], [-6.98, 1.85, 11.33], [-5.09, 4.52, 12.9], [-7.63, 0.92, 12.9], [-7.05, 4.49, 12.9], [-9.6, 0.94, 12.9], [-7.63, 3.62, 14.47], [-5.09, 1.82, 14.47], [-9.52, 3.58, 14.47], [-6.98, 1.85, 14.47], [-5.09, 4.52, 16.04], [-7.63, 0.92, 16.04], [-7.05, 4.49, 16.04], [-9.6, 0.94, 16.04], [-7.63, 3.62, 17.62], [-5.09, 1.82, 17.62], [-9.52, 3.58, 17.62], [-6.98, 1.85, 17.62], [-5.09, 4.52, 19.19], [-7.63, 0.92, 19.19], [-7.04, 4.5, 19.18], [-9.59, 0.93, 19.17], [-7.63, 3.63, 20.74], [-5.09, 1.82, 20.75], [-9.52, 3.56, 20.75], [-6.98, 1.86, 20.73], [-5.12, 4.53, 22.35], [-7.61, 0.97, 22.37], [-7.06, 4.55, 22.29], [-9.56, 0.88, 22.29], [-7.68, 3.57, 23.75], [-5.1, 1.86, 23.79], [-9.49, 3.45, 23.86], [-6.87, 1.98, 23.79], [-0.12, 4.7, 6.83], [-2.66, 0.74, 6.83], [-1.93, 4.48, 6.65], [-4.47, 0.95, 6.65], [-2.54, 3.6, 8.16], [-15.26, 1.84, 8.16], [-4.43, 3.59, 8.18], [-1.88, 1.85, 8.18], [-0.0, 4.53, 9.78], [-2.55, 0.91, 9.78], [-1.97, 4.48, 9.76], [-4.51, 0.95, 9.76], [-2.55, 3.62, 11.34], [-0.0, 1.82, 11.34], [-4.44, 3.58, 11.33], [-1.89, 1.85, 11.33], [-0.0, 4.52, 12.9], [-2.55, 0.92, 12.9], [-1.96, 4.49, 12.9], [-4.51, 0.94, 12.9], [-2.54, 3.62, 14.47], [-0.0, 1.82, 14.47], [-4.43, 3.58, 14.47], [-1.89, 1.85, 14.47], [-0.0, 4.52, 16.04], [-2.55, 0.92, 16.04], [-1.96, 4.49, 16.04], [-4.51, 0.94, 16.04], [-2.54, 3.62, 17.62], [-0.0, 1.82, 17.62], [-4.43, 3.58, 17.62], [-1.89, 1.85, 17.62], [-15.26, 4.52, 19.21], [-2.54, 0.92, 19.18], [-1.96, 4.5, 19.18], [-4.5, 0.94, 19.18], [-2.53, 3.63, 20.74], [-0.0, 1.81, 20.77], [-4.43, 3.59, 20.79], [-1.89, 1.87, 20.73], [-15.25, 4.52, 22.43], [-2.53, 0.96, 22.34], [-1.95, 4.55, 22.33], [-4.48, 0.93, 22.31], [-2.69, 3.53, 23.66], [-0.07, 1.9, 23.84], [-4.48, 3.59, 23.98], [-1.87, 1.98, 23.79], [-10.3, 4.7, 6.83], [-12.84, 0.74, 6.83], [-12.1, 4.48, 6.65], [-14.65, 0.95, 6.65], [-12.72, 3.6, 8.16], [-10.17, 1.84, 8.16], [-14.61, 3.59, 8.18], [-12.06, 1.85, 8.18], [-10.18, 4.53, 9.78], [-12.72, 0.91, 9.78], [-12.14, 4.48, 9.76], [-14.68, 0.95, 9.76], [-12.72, 3.62, 11.34], [-10.18, 1.82, 11.34], [-14.61, 3.58, 11.33], [-12.07, 1.85, 11.33], [-10.18, 4.52, 12.9], [-12.72, 0.92, 12.9], [-12.14, 4.49, 12.9], [-14.68, 0.94, 12.9], [-12.72, 3.62, 14.47], [-10.18, 1.82, 14.47], [-14.61, 3.58, 14.47], [-12.06, 1.85, 14.47], [-10.18, 4.52, 16.04], [-12.72, 0.92, 16.04], [-12.14, 4.49, 16.04], [-14.68, 0.94, 16.04], [-12.72, 3.62, 17.62], [-10.18, 1.82, 17.62], [-14.61, 3.58, 17.62], [-12.06, 1.85, 17.62], [-10.18, 4.51, 19.19], [-12.73, 0.92, 19.18], [-12.14, 4.5, 19.17], [-14.68, 0.94, 19.19], [-12.72, 3.63, 20.73], [-10.18, 1.8, 20.73], [-14.62, 3.59, 20.81], [-12.07, 1.86, 20.72], [-10.17, 4.49, 22.34], [-12.74, 0.96, 22.33], [-12.12, 4.56, 22.25], [-14.69, 0.94, 22.36], [-12.68, 3.59, 23.7], [-10.28, 1.84, 23.67], [-14.5, 3.55, 23.99], [-12.04, 1.95, 23.75], [-7.85, 1.83, 43.9], [-9.76, 3.0, 44.58], [-5.94, 4.1, 42.43], [-7.85, 0.13, 42.26], [-7.84, 1.43, 40.22], [-5.94, 2.88, 40.29], [-5.94, 4.13, 38.2], [-7.84, 0.13, 38.2], [-7.84, 1.41, 36.14], [-5.94, 2.85, 36.14], [-5.94, 4.13, 34.08], [-7.84, 0.13, 34.08], [-7.84, 1.41, 32.02], [-5.94, 2.85, 32.02], [-5.98, 4.12, 29.94], [-7.88, 0.1, 29.94], [-7.73, 1.23, 27.77], [-6.0, 2.95, 27.82], [-5.5, 4.16, 25.68], [-7.74, 5.28, 25.75], [-11.67, 1.83, 43.9], [-13.58, 3.0, 44.58], [-9.75, 4.1, 42.43], [-11.66, 0.13, 42.26], [-11.66, 1.43, 40.22], [-9.75, 2.88, 40.29], [-9.75, 4.13, 38.2], [-11.66, 0.13, 38.2], [-11.66, 1.41, 36.14], [-9.75, 2.85, 36.14], [-9.75, 4.13, 34.08], [-11.66, 0.13, 34.08], [-11.66, 1.41, 32.02], [-9.75, 2.85, 32.02], [-9.75, 3.98, 29.82], [-11.6, 0.11, 29.94], [-11.73, 1.16, 27.72], [-9.75, 2.55, 27.81], [-9.73, 3.92, 25.81], [-11.74, 5.17, 25.75], [-0.22, 1.83, 43.9], [-2.13, 3.0, 44.58], [-13.57, 4.1, 42.43], [-0.22, 0.13, 42.26], [-0.21, 1.43, 40.22], [-13.57, 2.88, 40.29], [-13.57, 4.13, 38.2], [-0.21, 0.13, 38.2], [-0.21, 1.41, 36.14], [-13.57, 2.85, 36.14], [-13.57, 4.13, 34.08], [-0.21, 0.13, 34.08], [-0.21, 1.41, 32.02], [-13.57, 2.85, 32.02], [-13.51, 4.14, 29.97], [-0.19, 0.15, 29.99], [-0.21, 1.64, 28.13], [-13.49, 2.86, 27.92], [-14.02, 4.06, 25.9], [-0.11, 0.55, 25.99], [-4.04, 1.83, 43.9], [-5.94, 3.0, 44.58], [-2.12, 4.1, 42.43], [-4.03, 0.13, 42.26], [-4.03, 1.43, 40.22], [-2.12, 2.88, 40.29], [-2.12, 4.13, 38.2], [-4.03, 0.13, 38.2], [-4.03, 1.41, 36.14], [-2.12, 2.85, 36.14], [-2.12, 4.13, 34.08], [-4.03, 0.13, 34.08], [-4.03, 1.41, 32.02], [-2.12, 2.85, 32.02], [-2.14, 4.22, 30.06], [-4.07, 0.17, 29.97], [-4.09, 1.63, 28.06], [-2.14, 3.07, 27.94], [-2.13, 4.9, 26.39], [-4.08, 0.64, 25.87]], "largest_force_eV_per_A": 0.05}, "run_times": ["structure search with the learned potential PET-MAD and D3 (224 atoms): 514 s on 16 vCPUs (AMD EPYC).", "r²SCAN+rVV10 potentials and edges of a bulk crystal in our DFT code, 2 runs (2 to 8 atoms): 5 s each on 16 vCPUs (AMD EPYC, Intel Xeon).", "HSE06 band edges of a bulk crystal in our DFT code, 2 runs (2 to 8 atoms): 6 to 7 s each on 16 vCPUs (AMD EPYC).", "r²SCAN+rVV10 relaxation of a slab in our DFT code, 5 runs (80 to 224 atoms): 55 to 910 s each on 16 vCPUs (AMD EPYC).", "r²SCAN+rVV10 single point of a slab in our DFT code, 5 runs (80 to 224 atoms): 67 to 528 s each on 16 vCPUs (AMD EPYC, Intel Xeon)."]}